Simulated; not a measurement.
{"material": "P-4m2 HgCdTe₂(001) [zincblende (100)] on F-43m BAs(100)", "family": "junctions of semiconductors and insulators", "design": {"substrate": "BAs", "film": "HgCdTe2", "fit": 1}, "method": "One abrupt interface between two stoichiometric slabs in vacuum, at 0 K, with the film strained to the substrate. Indices are on the axes of each space group's standard setting. Each crystal was relaxed beforehand in r²SCAN+rVV10 in VASP. The learned potential PET-MAD ranked its faces and endings, and with D3 chose the arrangement, and but for magnetic metals and some other magnets set the film's thinning and inner displacements and each slab's far face, which DFT holds as they are. r²SCAN+rVV10 in our DFT code (PAW, 480 eV, dipole correction) relaxed up to 6 Å on each side of the interface, and the same atoms of each slab alone, for up to three pairs of endings. The values are those of the pair with the highest work of separation less the cost of its two cuts, which is the potential's less what the bare slabs gain in DFT. Band edges are those of the unstrained bulk crystals in HSE06, plus any spin–orbit shift from r²SCAN in VASP, lined up by the atoms' potentials in each slab's middle, and followed to the interface along any field there.", "check_against_measurements": {"summary": "The valence offsets were compared with published measurements on 103 pairs, whatever face was measured, and the conduction offsets on 40, many of them derived from measured gaps. They were 0.91 and 0.93 eV off (root mean square). Half of the valence offsets were within 0.38 eV, but 19 missed by over 1 eV, and the worst by 3.9 eV. Sorted afterwards, those with a face that is said to be made neutral by a partly filled plane, or with a warning of a field, did no better than predicting no change, and those with a gap of over 6 eV were about 1.2 eV off. The work and the dipole are unchecked. About a fifth of the library was added after this comparison: most of its magnets, ordered alloys and semimetals, every crystal of over 24 atoms, and those with Pr, Nd or a noble gas.", "properties": {"valence offset": {"bar": "missed, with a mean error in a change of 0.92 eV, against a bar of 0.35 and 1.76 for predicting no change", "least_change_taken_as_resolved": "0.95 eV"}, "conduction offset": {"bar": "missed, with a mean error in a change of 0.70 eV, against a bar of 0.35 and 1.42 for predicting no change", "least_change_taken_as_resolved": "0.95 eV"}}}, "warnings": ["Spin–orbit coupling may close or invert HgCdTe₂'s gap, which these edges don't allow for, so they may be out by a few tenths of an eV.", "Under this face, HgCdTe₂'s ordered cell has planes with unlike shares of Hg and Cd, where a random alloy's are alike. So its bare levels and the values belong to this ordering and ending, and needn't be the alloy's.", "HgCdTe₂ is a small ordered cell, which stands for a crystal whose mixed atoms are usually disordered. Its gap and band edges may differ from a random one's by a few tenths of an eV.", "Nothing tests how far the two crystals would react in time, or whether this interface could be grown. Other faces, endings or oxygen contents can give very different values."], "caution": "Some of these results are doubtful; see the notes after them.", "substrate": {"formula": "BAs", "space_group": "F-43m", "lattice_lengths_A": [4.78, 4.78, 4.78], "face": "(100)", "cells_in_the_ending": 4, "outer_planes_before_relaxing": "As₂, B₄ at 1.2 Å, As₄ at 2.4 Å", "on_the_relaxed_bare_face": "each element's outermost atom lies at a depth of 0.0 Å for As and 1.1 Å for B", "hse06_gap_eV": 1.75, "r2scan_rvv10_gap_without_spin_orbit_coupling_eV": 1.34, "spin_orbit_coupling_included": true, "bare_ionisation_energy_eV": 5.49, "bare_electron_affinity_eV": 3.73}, "film": {"formula": "HgCdTe2", "space_group": "P-4m2", "lattice_lengths_A": [4.609, 4.609, 6.555], "face": "(001)", "cells_in_the_ending": 2, "outer_planes_before_relaxing": "Hg, Te₂ at 1.6 Å", "on_the_relaxed_bare_face": "each element's outermost atom lies at a depth of 0.0 Å for Hg, 0.1 Å for Te and 1.7 Å for Cd", "note": "The lattice lengths are the unstrained crystal's, and the bare levels the strained film's.", "hse06_gap_eV": 0.43, "r2scan_rvv10_gap_without_spin_orbit_coupling_eV": 0.29, "spin_orbit_coupling_included": true, "bare_ionisation_energy_eV": 5.11, "bare_electron_affinity_eV": 4.68}, "fit": "2 cells of HgCdTe₂(001) on 4 of BAs(100), with [110] along [011], in 45.7 Å² and 112 atoms; the film is strained by +3.7% and +3.7% in the plane and −5.6% along its normal", "values": {"valence_offset_eV": -0.42, "conduction_offset_eV": -1.74, "work_of_separation_J_per_m2": 1.29, "shortest_distance_across_A": 2.26, "interface_dipole_eV": -0.79, "alignment": "staggered (type II), with the lower conduction edge in HgCdTe₂ and the higher valence edge in BAs"}, "standard_errors": {"valence_offset_eV": 0.2, "conduction_offset_eV": 0.2, "interface_dipole_eV": 0.2}, "definitions": {"valence_offset_eV": "The film's valence edge less the substrate's.", "conduction_offset_eV": "The film's conduction edge less the substrate's.", "work_of_separation_J_per_m2": "The energy to part the interface into two relaxed slabs, with the film still strained.", "shortest_distance_across_A": "The shortest distance between an atom of the substrate and one of the film.", "interface_dipole_eV": "How far joining raises the film's levels against the substrate's, from where a common vacuum level puts them.", "standard_errors": "Rough allowances for tied endings, a field in a slab, charge in r²SCAN's bands or a semimetal's gap on the k-mesh. They aren't statistical, and leave out the method's own error."}, "search": ["the learned potential PET-MAD, with D3's dispersion, relaxed 32 placings of 2 pairs of endings, and has a work of separation of 1.24 J/m² for this one", "BAs(100) is made neutral by a partly filled outer plane, and ends, before relaxing and in 4 cells of its face, in As₂, B₄ at 1.2 Å, As₄ at 2.4 Å", "HgCdTe₂(001) is made neutral by a partly filled outer plane, and ends, before relaxing and in 2 cells of its face, in Hg, Te₂ at 1.6 Å", "HgCdTe₂'s indices are on its ordered cell's axes, and its (001) is the (100) face of its parent zincblende"], "other_endings": ["in the same DFT with BAs ending in B₂, As₄ at 1.2 Å, B₄ at 2.4 Å, which ranks 1.25 J/m² behind: valence offset +0.18 eV, conduction offset −1.14 eV, dipole +0.20 eV and work of separation 0.44 J/m², with a bare ionisation energy of 5.10 eV for BAs and Te–B nearest across (its joined cell's furthest atom, of Hg, moved 1.10 Å; less sure, for a field in a slab, next to no gap in the joined cell, states deep in a bare slab's gap and a rearranged bare slab)"], "bonding": "shortest distance across 2.26 Å (Hg–B, the film's atom first); contacts within 1.17 times their covalent radii and 0.7 Å of both atoms' shortest: Hg–B 2.2 per nm² at 2.26 Å, Te–B 2.2 per nm² at 2.40 Å, Te–As 4.4 per nm² at 2.62–2.81 Å, Cd–As 2.2 per nm² at 2.69 Å, Hg–As 2.2 per nm² at 2.90 Å", "structure": {"cell_A": [[6.761, 0.0, 0.0], [0.0, 6.761, 0.0], [0.0, 0.0, 60.48]], "symbols": "As As B B B B As As As As B B B B As As As As B B B B As As As As B B B B As As As As B B B B As As As As B B B B As As As As B B B B As As As As B B B B As As As As B B B B As As As As B B B B As As Hg Te Te Cd Cd Te Te Hg Hg Te Te Cd Cd Te Te Hg Hg Te Te Cd Cd Te Te Hg Hg Te Te Cd Cd Te Te Hg", "substrate_atoms": 80, "positions_from_the_learned_potential_A": [[3.38, 2.13, 6.55], [3.38, 4.65, 6.55], [4.37, 5.01, 8.29], [4.37, 1.76, 8.29], [2.39, 5.01, 8.29], [2.39, 1.76, 8.29], [5.02, 3.38, 9.3], [4.97, 0.0, 9.17], [1.74, 3.38, 9.3], [1.8, 0.0, 9.17], [0.0, 0.0, 10.31], [6.76, 3.38, 10.42], [3.38, 0.0, 10.54], [3.38, 3.38, 10.61], [0.0, 5.09, 11.61], [0.0, 1.68, 11.61], [3.38, 5.08, 11.71], [3.38, 1.68, 11.71], [1.69, 1.69, 12.85], [1.69, 5.07, 12.85], [5.07, 1.69, 12.85], [5.07, 5.07, 12.85], [1.69, 0.0, 14.05], [1.69, 3.38, 14.05], [5.07, 0.0, 14.05], [5.07, 3.38, 14.05], [3.38, 3.38, 15.24], [3.38, 0.0, 15.24], [0.0, 3.38, 15.24], [0.0, 0.0, 15.24], [3.38, 1.69, 16.44], [3.38, 5.07, 16.44], [0.0, 1.69, 16.44], [0.0, 5.07, 16.44], [5.07, 5.07, 17.63], [5.07, 1.69, 17.63], [1.69, 5.07, 17.63], [1.69, 1.69, 17.63], [5.07, 3.38, 18.83], [5.07, 0.0, 18.83], [1.69, 3.38, 18.83], [1.69, 0.0, 18.83], [0.0, 0.0, 20.02], [0.0, 3.38, 20.02], [3.38, 0.0, 20.02], [3.38, 3.38, 20.02], [0.0, 5.07, 21.22], [0.0, 1.69, 21.22], [3.38, 5.07, 21.22], [3.38, 1.69, 21.22], [1.69, 1.69, 22.41], [1.69, 5.07, 22.41], [5.07, 1.69, 22.41], [5.07, 5.07, 22.41], [1.69, 0.0, 23.61], [1.69, 3.38, 23.61], [5.07, 0.0, 23.61], [5.07, 3.38, 23.61], [3.38, 3.38, 24.8], [3.38, 0.0, 24.8], [0.0, 3.38, 24.8], [0.0, 0.0, 24.8], [3.4, 1.68, 25.93], [3.38, 5.09, 26.06], [6.76, 1.68, 25.98], [6.74, 5.08, 26.01], [5.11, 5.09, 27.29], [5.03, 1.66, 27.16], [1.63, 5.1, 27.23], [1.75, 1.68, 27.06], [5.04, 3.31, 28.39], [5.1, 0.08, 28.51], [1.68, 3.32, 28.28], [1.68, 0.1, 28.37], [0.07, 0.93, 29.47], [0.01, 2.7, 29.3], [3.34, 0.02, 29.6], [3.3, 3.31, 29.56], [3.0, 5.02, 30.67], [3.24, 1.65, 30.84], [5.72, 6.3, 53.93], [3.86, 1.4, 53.83], [0.83, 4.43, 53.84], [5.73, 2.92, 52.22], [2.34, 6.3, 52.22], [0.65, 1.22, 50.67], [4.04, 4.62, 50.68], [5.73, 6.3, 49.11], [2.35, 2.92, 49.11], [4.04, 1.23, 47.56], [0.66, 4.61, 47.56], [5.73, 2.92, 46.02], [2.35, 6.3, 46.02], [0.66, 1.23, 44.48], [4.04, 4.61, 44.48], [5.73, 6.3, 42.92], [2.35, 2.92, 42.92], [4.04, 1.23, 41.37], [0.66, 4.61, 41.37], [5.73, 2.92, 39.83], [2.35, 6.3, 39.83], [0.66, 1.23, 38.29], [4.04, 4.61, 38.29], [5.73, 6.3, 36.73], [2.35, 2.92, 36.73], [3.99, 1.22, 35.18], [0.46, 4.38, 35.13], [5.07, 2.19, 32.81], [2.27, 6.09, 34.02], [0.74, 0.82, 31.78], [4.72, 5.05, 32.64], [0.27, 4.21, 30.96]], "relaxed_positions_A": [[3.38, 2.13, 6.55], [3.38, 4.65, 6.55], [4.37, 5.01, 8.29], [4.37, 1.76, 8.29], [2.39, 5.01, 8.29], [2.39, 1.76, 8.29], [5.02, 3.38, 9.3], [4.97, 0.0, 9.17], [1.74, 3.38, 9.3], [1.8, 0.0, 9.17], [0.0, 0.0, 10.31], [6.76, 3.38, 10.42], [3.38, 0.0, 10.54], [3.38, 3.38, 10.61], [0.0, 5.09, 11.61], [0.0, 1.68, 11.61], [3.38, 5.08, 11.71], [3.38, 1.68, 11.71], [1.69, 1.69, 12.85], [1.69, 5.07, 12.85], [5.07, 1.69, 12.85], [5.07, 5.07, 12.85], [1.69, 0.0, 14.05], [1.69, 3.38, 14.05], [5.07, 0.0, 14.05], [5.07, 3.38, 14.05], [3.38, 3.38, 15.24], [3.38, 0.0, 15.24], [0.0, 3.38, 15.24], [0.0, 0.0, 15.24], [3.38, 1.69, 16.44], [3.38, 5.07, 16.44], [0.0, 1.69, 16.44], [0.0, 5.07, 16.44], [5.07, 5.07, 17.63], [5.07, 1.69, 17.63], [1.69, 5.07, 17.63], [1.69, 1.69, 17.63], [5.07, 3.38, 18.83], [5.07, 0.0, 18.83], [1.69, 3.38, 18.83], [1.69, 0.0, 18.83], [0.0, 0.0, 20.02], [0.0, 3.38, 20.02], [3.38, 0.0, 20.02], [3.38, 3.38, 20.02], [0.0, 5.07, 21.22], [0.0, 1.69, 21.22], [3.38, 5.07, 21.22], [3.38, 1.69, 21.22], [1.69, 1.69, 22.41], [1.69, 5.07, 22.41], [5.07, 1.69, 22.41], [5.07, 5.07, 22.41], [1.69, 0.0, 23.61], [1.69, 3.38, 23.61], [5.07, 0.0, 23.61], [5.07, 3.38, 23.61], [3.38, 3.38, 24.8], [3.38, 0.0, 24.8], [0.0, 3.38, 24.8], [0.0, 0.0, 24.8], [3.4, 1.68, 25.94], [3.38, 5.09, 26.06], [6.76, 1.68, 25.98], [6.74, 5.08, 26.02], [5.1, 5.09, 27.29], [5.03, 1.67, 27.15], [1.64, 5.1, 27.23], [1.75, 1.68, 27.08], [5.04, 3.31, 28.39], [5.11, 0.08, 28.51], [1.67, 3.32, 28.3], [1.68, 0.1, 28.38], [0.07, 0.94, 29.5], [0.0, 2.7, 29.33], [3.35, -0.0, 29.6], [3.32, 3.32, 29.57], [3.0, 5.02, 30.69], [3.27, 1.65, 30.82], [5.73, 6.35, 53.96], [3.87, 1.46, 53.86], [0.84, 4.49, 53.87], [5.74, 2.98, 52.25], [2.35, 6.35, 52.25], [0.66, 1.28, 50.7], [4.05, 4.67, 50.71], [5.74, 6.36, 49.14], [2.36, 2.98, 49.14], [4.05, 1.29, 47.59], [0.67, 4.67, 47.59], [5.74, 2.98, 46.05], [2.36, 6.36, 46.05], [0.67, 1.29, 44.51], [4.05, 4.67, 44.51], [5.74, 6.36, 42.95], [2.36, 2.98, 42.95], [4.05, 1.29, 41.4], [0.67, 4.67, 41.4], [5.74, 2.98, 39.86], [2.36, 6.36, 39.86], [0.67, 1.29, 38.32], [4.05, 4.67, 38.32], [5.74, 6.36, 36.76], [2.36, 2.98, 36.76], [3.99, 1.27, 35.24], [0.46, 4.41, 35.19], [5.02, 2.18, 32.79], [2.28, 6.12, 34.08], [0.75, 0.86, 31.8], [4.67, 5.05, 32.71], [0.25, 4.17, 31.03]], "largest_force_eV_per_A": 0.016}, "notes_on_the_results": {"known_limit": "Our DFT code often warns that a k-mesh, which is shifted off Γ, lacks the crystal's symmetry. For 107 bulk crystals with that warning, the HSE06 gaps were within 0.1 eV of VASP's. Its effect on the slabs is untested. ", "warnings": ["Alone, the slab of BAs has states deep in its gap, as a face that isn't fully reconstructed does. Its bare levels, the dipole and the work may therefore be far from a real surface's, and so may the line-up where the crystals hardly bond.", "HgCdTe₂'s bare levels, and so the dipole, are those of its partly filled plane, and may be far from a real surface's. So may the line-up, where the crystals hardly bond.", "In r²SCAN's narrower gaps the two crystals' bands overlap, so charge that passes between them may make the offsets too small.", "The joined cell has rearranged, moving an atom of Hg in HgCdTe₂ by 2.5 Å, and another search could end elsewhere.", "Alone, the slab of HgCdTe₂ has rearranged, moving an atom of Hg by 1.4 Å. Its bare levels are that slab's, and the work is measured against it."]}, "run_times": ["structure search with the learned potential PET-MAD and D3 (112 atoms): 372 s on 16 vCPUs (AMD EPYC).", "r²SCAN+rVV10 potentials and edges of a bulk crystal in our DFT code, 2 runs (2 to 4 atoms): 4 s each on 16 vCPUs (AMD EPYC).", "HSE06 band edges of a bulk crystal in our DFT code, 2 runs (2 to 4 atoms): 8 s each on 16 vCPUs (AMD EPYC, Intel Xeon).", "r²SCAN+rVV10 relaxation of a slab in our DFT code, 5 runs (32 to 112 atoms): 103 to 730 s each on 16 vCPUs (AMD EPYC).", "r²SCAN+rVV10 single point of a slab in our DFT code, 5 runs (32 to 112 atoms): 46 to 271 s each on 16 vCPUs (AMD EPYC, Intel Xeon)."]}